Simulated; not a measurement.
{"property": "how strain changes a point defect's energies", "host": "wurtzite GaN", "formula": "GaN", "defect": "Mg on a site of Ga paired with Sn on a site of Ga", "symbol": "Mg_Ga–Sn_Ga", "method": "Plane-wave PAW DFT, in a supercell of 156 sites with one k-point away from Γ, Gaussian smearing of 0.01 eV and no symmetry, at 0 K and without vibrations, dispersion or spin–orbit coupling. Each charge starts from its own lowest site, structure and spin, which a search of many sites, rebonded shapes and random moves had found in r²SCAN and HSE06, without strain and with an older build. HSE06 relaxed the atoms to 0.005 eV/Å without strain, and to 0.01 at each strain of the series. DD-r²SCAN and r²SCAN each moved the atoms again, without strain. Each method has its own lattice and elastic constants, and its cutoff's middle is 510 eV in HSE06, 570 eV in DD-r²SCAN and 570 eV in r²SCAN. DD-r²SCAN is a dielectric-dependent global hybrid on r²SCAN, whose 18.4% of exact exchange is the inverse of r²SCAN's optical permittivity. G₀W₀ gives only the slope of the host's gap, on r²SCAN's orbitals and lattice and among 6×6×2 k-points, and warned that its gap or screening isn't converged. Each relaxed cell was searched for lower electronic states. A strained one starts from the unstrained structure and magnetic order, so another form may come lower under strain. Dipoles come from the stress less the perfect supercell's, averaged over the defect's own symmetry.", "known_error": "Against measurements, and as a share of their mean size, HSE06 missed the volumes of 12 dopants in Si, Ge, GaAs and diamond by 20% on average, the pressure shifts of 16 levels in Si, Ge, GaAs and InP by 19%, and the traceless dipoles of 6 defects in Si and diamond by 26%, with every clear sign right. Most of those levels' shifts are largely the band's own. No other host was checked, and so no oxide or nitride.", "definitions": "Strain and stress are positive in tension. The conventional cell's a lies along x and its b in the plane of x and y, and tensors are listed as xx, yy, zz, yz, xz and xy. The elastic dipole is minus the formation energy's slope in the strain, with the atoms' chemical potentials fixed. The relaxation volume is that energy's slope in the pressure, where 1 Å³ is 6.24 meV/GPa. It's the crystal's change of volume at a fixed number of sites. An atom's listed neighbours are only its nearest, and may leave out bonds that are over about a tenth longer. Under biaxial strain the crystal is a film on the named plane with a free face, and under uniaxial stress a bar along the named direction with free sides, both by linear elasticity. Slopes are for the printed orientation under each equivalent plane or direction. The series takes at each sign the one that lowers the energy most, as if the defect could turn. The values hold only for the printed form and its copies under the host's symmetry. Any form on an unlike site or along an unlike bond (basal instead of along c, or the reverse) wasn't strained, though it can lie close in energy and have slopes of the other sign.", "notes": [], "host_crystal": {"space_group": "P6_3mc", "a_b_c_Å": {"HSE06": [3.185, 3.185, 5.178], "DD-r²SCAN": [3.171, 3.171, 5.157], "r²SCAN": [3.184, 3.184, 5.184]}, "volume_per_atom_Å3": {"HSE06": 11.37, "DD-r²SCAN": 11.23, "r²SCAN": 11.38}, "bulk_modulus_GPa": {"HSE06": 199, "DD-r²SCAN": 209, "r²SCAN": 196}, "elastic_constants_in_HSE06_GPa": {"C11": 368, "C12": 134, "C13": 96, "C33": 402, "C44": 101, "C66": 117}, "band_gap_eV": {"HSE06": 3.22, "DD-r²SCAN": 3.81, "r²SCAN": 2.37}, "gap_under_pressure_meV_per_GPa": {"HSE06": 38.6, "DD-r²SCAN": 37.6, "r²SCAN": 35.7, "G₀W₀": 46.2}}, "states": [{"charge": 0, "net_spin_μB": 0, "structure_in_HSE06": {"point_group_within_0.1_Å": "m", "in_words": "One Mg has 4 N at 2.02 to 2.06 Å, and lies on a site of Ga, which in the perfect crystal has 4 neighbours at a mean 1.95 Å. One Sn has 4 N at 2.01 to 2.06 Å, and lies on a site of Ga, which in the perfect crystal has 4 neighbours at a mean 1.95 Å.", "nearest_atoms_Å": ["Mg -0.81 0.47 -1.32", "Sn 0.81 -0.47 1.32", "N -0.86 0.49 0.75", "N -0.78 2.39 -1.91", "N -2.46 -0.52 -1.92", "N 0.90 -0.52 -1.88", "N 2.49 0.49 0.68", "N 0.82 -2.40 0.68", "N 0.82 -0.47 3.38"]}, "Bader_charges_and_volumes_in_HSE06": "Mg +1.69 e and 5.0 Å³; Sn +2.07 e and 12.8 Å³; the perfect host's Ga +1.69 e and 9.1 Å³; the perfect host's N -1.69 e and 13.7 Å³", "elastic_dipole_eV": {"HSE06": [11.9, 11.9, 9.3, 0.1, -0.1, 0.0], "DD-r²SCAN": [12.6, 12.6, 9.8, 0.1, -0.2, 0.0], "r²SCAN": [12.2, 12.1, 9.6, 0.1, -0.2, 0.0]}, "relaxation_volume_Å3": {"HSE06": 8.9, "DD-r²SCAN": 8.9, "r²SCAN": 9.2}, "slopes_of_the_formation_energy": {"meV_per_%_of_biaxial_strain": {"(0 0 1)": {"HSE06": -193, "DD-r²SCAN": -204, "r²SCAN": -198}}, "meV_per_%_of_strain_under_uniaxial_stress": {"[1 0 0], [1 1 0], [0 1 0]": {"HSE06": -66, "DD-r²SCAN": -69, "r²SCAN": -67}}}}], "agreement_of_the_methods": "Each of the defect's volumes and slopes has 3 methods. Of the 3 that aren't close to zero, they agree on every sign, and their range is a median 4% of the largest size.", "series_in_HSE06": {"hydrostatic_pressure": {"volume_change_%": [-1.5, 0.0, 1.5], "pressure_GPa": [3.09, 0.0, -2.88], "band_gap_eV": [3.341, 3.225, 3.11], "charge_0": {"change_in_formation_energy_meV": [168, 0, -164], "mean_distance_from_Mg_to_its_4_nearest_N_Å": [2.023, 2.036, 2.049], "mean_distance_from_Sn_to_its_4_nearest_N_Å": [2.028, 2.036, 2.044]}}, "biaxial_strain_on_(0 0 1)": {"strain_%": [-2.0, -1.0, 0.0, 1.0, 2.0], "stress_GPa": [-9.77, -4.71, 0.0, 4.37, 8.4], "volume_change_per_unit_strain": 1.52, "band_gap_eV": [3.321, 3.282, 3.225, 3.094, 2.944], "charge_0": {"change_in_formation_energy_meV": [383, 193, 0, -194, -388], "mean_distance_from_Mg_to_its_4_nearest_N_Å": [2.008, 2.021, 2.036, 2.05, 2.065], "mean_distance_from_Sn_to_its_4_nearest_N_Å": [2.019, 2.028, 2.036, 2.045, 2.054]}}, "uniaxial_stress_along_[1 0 0]_unless_another_is_named": {"strain_%": [-1.0, 0.0, 1.0], "stress_GPa": [-3.15, 0.0, 3.02], "volume_change_per_unit_strain": 0.52, "band_gap_eV": [3.206, 3.225, 3.166], "charge_0": {"direction": ["[1 1 0]", null, "[1 0 0]"], "change_in_formation_energy_meV": [64, 0, -67], "mean_distance_from_Mg_to_its_4_nearest_N_Å": [2.031, 2.036, 2.04], "mean_distance_from_Sn_to_its_4_nearest_N_Å": [2.033, 2.036, 2.039]}}}, "run_times": ["HSE06 relaxation and search for lower states of the perfect supercell, in the DFT code (156 atoms): 30 s on one H200.", "HSE06 relaxation and search for lower states, in the DFT code (156 atoms): 37 s on one H100.", "HSE06 relaxations and searches for lower states under strain of the perfect supercell, in the DFT code, 3 runs (156 atoms): 46 to 88 s each on one H200.", "HSE06 relaxations and searches for lower states under strain of the perfect supercell, in the DFT code (156 atoms): 52 s on one H100.", "HSE06 relaxations and searches for lower states under strain, in the DFT code (156 atoms): 194 s on one H100.", "DD-r²SCAN relaxation and search for lower states of the perfect supercell, in the DFT code (156 atoms): 40 s on one H200.", "DD-r²SCAN relaxation and search for lower states, in the DFT code (156 atoms): 39 s on one H100.", "r²SCAN relaxation and search for lower states of the perfect supercell, in the DFT code (156 atoms): 181 s on 8 vCPUs (AMD EPYC).", "r²SCAN relaxation and search for lower states, in the DFT code (156 atoms): 249 s on 8 vCPUs (AMD EPYC 9755)."]}